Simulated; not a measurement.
{"formula": "Sr4InSi3", "space_group": "Pmm2", "property": "Bader charges", "method": {"name": "r²SCAN, with Bader's analysis of the density", "program": "our DFT code", "known_error": "In our tests on over 100 crystals, our DFT code's and VASP's mean charges of an element differed by 0.01 e in the median, and by about 0.3 e at most, in perchlorates, where our DFT code's match a calculation with all the electrons."}, "notes": ["Sites are numbered by element in the order of the structure's list, and are given only where an element's atoms differ by 0.05 e or more.", "A Bader charge is not an oxidation state: in a salt it's usually smaller, and in an alloy it also counts how the atoms share the space.", "Our own script averages the atoms' charges, and gives any maximum of the density on a bond between two like atoms of a non-metal or metalloid to those atoms.", "Electrons between the atoms, as in an electride, count as an atom's unless the density has a maximum there."], "structure": {"cell": {"a": 4.26, "b": 4.827, "c": 11.637}, "sites": [["Sr", "1a", 0, 0, 0], ["Sr", "1b", 0, 0.5, 0.4815], ["Sr", "1c", 0.5, 0, 0.2644], ["Sr", "1d", 0.5, 0.5, 0.7725], ["In", "1a", 0, 0, 0.693], ["Si", "1b", 0, 0.5, 0.1909], ["Si", "1c", 0.5, 0, 0.551], ["Si", "1d", 0.5, 0.5, 0.0694]], "relaxed_in": "r²SCAN", "starting_structure": "a guess, made by putting other elements into another crystal's structure, and relaxing or resizing it with learned potentials"}, "values": {"mean_charges_e": {"Sr": 1.32, "In": -1.1, "Si": -1.39}, "charges_of_unlike_sites_e": {"Si1": -1.3, "Si2": -1.58, "Si3": -1.29}, "mean_basin_volumes_Å3": {"Sr": 22.0, "In": 40.5, "Si": 37.0}}, "ground_state": {"method": "r²SCAN", "program": "our DFT code", "energy_above_hull_meV_per_atom": 20, "magnetic_order": "none"}, "run_times": {"this_property": ["Our DFT code, r²SCAN single point with Bader charges (8 atoms, 378 k-points): 29 s on 4 vCPUs (AMD EPYC)."]}}